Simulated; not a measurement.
{"material": "P6₃/mmc BN(0001) on R-3m CdCN₂(01-12)", "family": "junctions of semiconductors and insulators", "design": {"substrate": "CdCN2", "film": "BN", "fit": 1}, "method": "One abrupt interface between two stoichiometric slabs in vacuum, at 0 K, with the film strained to the substrate. Indices are on the axes of each space group's standard setting. Each crystal was relaxed beforehand in r²SCAN+rVV10 in VASP. The learned potential PET-MAD ranked its faces and endings, and with D3 chose the arrangement, and but for magnetic metals and some other magnets set the film's thinning and inner displacements and each slab's far face, which DFT holds as they are. r²SCAN+rVV10 in our DFT code (PAW, 480 eV, dipole correction) relaxed up to 6 Å on each side of the interface, and the same atoms of each slab alone, for up to three pairs of endings. The values are those of the pair with the highest work of separation less the cost of its two cuts, which is the potential's less what the bare slabs gain in DFT. Band edges are those of the unstrained bulk crystals in HSE06, plus any spin–orbit shift from r²SCAN in VASP, lined up by the atoms' potentials in each slab's middle, and followed to the interface along any field there.", "check_against_measurements": {"summary": "The valence offsets were compared with published measurements on 103 pairs, whatever face was measured, and the conduction offsets on 40, many of them derived from measured gaps. They were 0.91 and 0.93 eV off (root mean square). Half of the valence offsets were within 0.38 eV, but 19 missed by over 1 eV, and the worst by 3.9 eV. Sorted afterwards, those with a face that is said to be made neutral by a partly filled plane, or with a warning of a field, did no better than predicting no change, and those with a gap of over 6 eV were about 1.2 eV off. The work and the dipole are unchecked. About a fifth of the library was added after this comparison: most of its magnets, ordered alloys and semimetals, every crystal of over 24 atoms, and those with Pr, Nd or a noble gas.", "properties": {"valence offset": {"bar": "missed, with a mean error in a change of 0.92 eV, against a bar of 0.35 and 1.76 for predicting no change", "least_change_taken_as_resolved": "0.95 eV"}, "conduction offset": {"bar": "missed, with a mean error in a change of 0.70 eV, against a bar of 0.35 and 1.42 for predicting no change", "least_change_taken_as_resolved": "0.95 eV"}}}, "known_limit": "Our DFT code often warns that a k-mesh, which is shifted off Γ, lacks the crystal's symmetry. For 107 bulk crystals with that warning, the HSE06 gaps were within 0.1 eV of VASP's. Its effect on the slabs is untested.", "warnings": ["Nothing tests how far the two crystals would react in time, or whether this interface could be grown. Other faces, endings or oxygen contents can give very different values."], "substrate": {"formula": "CdCN2", "space_group": "R-3m", "lattice_lengths_A": [3.533, 3.533, 14.586], "face": "(01-12)", "cells_in_the_ending": 1, "outer_planes_before_relaxing": "N, CdC at 0.5 Å, N at 1.0 Å, N at 2.8 Å", "on_the_relaxed_bare_face": "each element's outermost atom lies at a depth of 0.0 Å for N, 0.3 Å for C and 0.4 Å for Cd", "hse06_gap_eV": 3.6, "r2scan_rvv10_gap_without_spin_orbit_coupling_eV": 2.73, "spin_orbit_coupling_included": true, "bare_ionisation_energy_eV": 5.7, "bare_electron_affinity_eV": 2.11}, "film": {"formula": "BN", "space_group": "P6_3/mmc", "lattice_lengths_A": [2.502, 2.502, 6.471], "face": "(0001)", "cells_in_the_ending": 1, "outer_planes_before_relaxing": "BN, BN at 3.2 Å", "on_the_relaxed_bare_face": "each element's outermost atom lies at a depth of 0.0 Å for N and 0.0 Å for B", "note": "The lattice lengths are the unstrained crystal's, and the bare levels the strained film's.", "hse06_gap_eV": 5.52, "r2scan_rvv10_gap_without_spin_orbit_coupling_eV": 4.72, "spin_orbit_coupling_included": false, "bare_ionisation_energy_eV": 6.21, "bare_electron_affinity_eV": 0.69}, "fit": "11 cells of BN(0001) on 3 of CdCN₂(01-12), with [5-4-10] along [20-2-1], in 55.9 Å² and 216 atoms; the film is strained by −2.3% and −4.1% in the plane and −1.8% along its normal", "values": {"valence_offset_eV": -0.91, "conduction_offset_eV": 1.01, "work_of_separation_J_per_m2": 0.4, "shortest_distance_across_A": 2.9, "interface_dipole_eV": -0.4, "alignment": "straddling (type I), with the lower conduction edge in CdCN₂ and the higher valence edge in CdCN₂"}, "standard_errors": {}, "definitions": {"valence_offset_eV": "The film's valence edge less the substrate's.", "conduction_offset_eV": "The film's conduction edge less the substrate's.", "work_of_separation_J_per_m2": "The energy to part the interface into two relaxed slabs, with the film still strained.", "shortest_distance_across_A": "The shortest distance between an atom of the substrate and one of the film.", "interface_dipole_eV": "How far joining raises the film's levels against the substrate's, from where a common vacuum level puts them."}, "search": ["the learned potential PET-MAD, with D3's dispersion, relaxed 32 placings, and has a work of separation of 0.37 J/m² for this one", "CdCN₂ ends, before relaxing and in one cell of its face, in N, CdC at 0.5 Å, N at 1.0 Å, N at 2.8 Å", "BN ends, before relaxing and in one cell of its face, in BN, BN at 3.2 Å"], "other_endings": [], "bonding": "shortest distance across 2.90 Å (B–N, the film's atom first); contacts within 1.17 times their covalent radii and 0.7 Å of both atoms' shortest: none", "structure": {"cell_A": [[3.533, 5.273, 0.0], [-7.066, 5.273, 0.0], [0.0, 0.0, 50.4]], "symbols": "N Cd C N N Cd C N N Cd C N N Cd C N N Cd C N N Cd C N N Cd C N N Cd C N N Cd C N N Cd C N N Cd C N N Cd C N N Cd C N N Cd C N N Cd C N N Cd C N N Cd C N N Cd C N N Cd C N N Cd C N N Cd C N B N B N B N B N B N B N B N B N B N B N B N B N B N B N B N B N B N B N B N B N B N B N B N B N B N B N B N B N B N B N B N B N B N B N B N B N B N B N B N B N B N B N B N B N B N B N B N B N B N B N B N B N B N B N B N B N B N B N B N B N B N B N B N B N B N B N", "substrate_atoms": 84, "positions_from_the_learned_potential_A": [[-1.76, 7.15, 6.91], [-3.53, 8.54, 7.3], [-1.76, 5.98, 7.22], [-5.3, 4.78, 7.56], [-3.53, 3.13, 9.66], [-5.3, 4.62, 9.99], [-3.53, 7.25, 10.06], [-3.53, 6.09, 10.47], [-5.3, 4.31, 12.35], [-3.53, 5.81, 12.83], [-1.77, 8.45, 12.83], [-1.77, 7.31, 13.31], [-0.0, 5.49, 15.18], [-1.77, 6.99, 15.65], [-3.53, 9.63, 15.65], [-3.53, 8.5, 16.13], [-1.77, 6.68, 18.0], [-3.53, 8.18, 18.47], [-1.77, 5.54, 18.47], [-5.3, 4.41, 18.95], [0.0, 7.9, 20.85], [-5.3, 4.1, 21.3], [-3.53, 6.74, 21.25], [-3.53, 5.58, 21.66], [-1.77, 9.19, 23.77], [-3.53, 5.42, 24.0], [-1.77, 8.0, 24.09], [-1.77, 6.82, 24.4], [-5.3, 7.15, 6.91], [0.0, 3.27, 7.3], [-5.3, 5.98, 7.22], [1.77, 4.78, 7.56], [-3.53, 8.4, 9.66], [1.77, 4.62, 9.99], [-0.0, 1.98, 10.06], [0.0, 0.82, 10.47], [1.77, 4.31, 12.35], [0.0, 0.54, 12.83], [1.77, 3.17, 12.83], [-5.3, 7.31, 13.31], [-3.53, 5.49, 15.18], [-5.3, 6.99, 15.65], [-0.0, 4.36, 15.65], [0.0, 3.22, 16.13], [-5.3, 6.68, 18.0], [-0.0, 2.91, 18.47], [-5.3, 5.54, 18.47], [1.77, 4.41, 18.95], [-3.53, 7.89, 20.84], [1.76, 4.1, 21.29], [-0.0, 1.47, 21.25], [0.0, 0.32, 21.66], [1.77, 3.93, 23.72], [-0.0, 0.15, 24.0], [1.77, 2.73, 24.03], [-5.3, 6.82, 24.34], [-1.76, 1.88, 6.91], [-3.53, 3.27, 7.3], [1.77, 5.98, 7.22], [-1.76, 4.78, 7.56], [-0.0, 3.13, 9.66], [-1.77, 4.62, 9.99], [-0.0, 7.25, 10.06], [0.0, 6.09, 10.47], [-1.77, 4.31, 12.35], [-0.0, 5.81, 12.83], [-1.77, 3.17, 12.83], [-1.77, 2.04, 13.31], [-0.0, 0.22, 15.18], [-1.77, 1.72, 15.65], [-3.53, 4.36, 15.65], [-3.53, 3.22, 16.13], [-1.77, 1.4, 18.0], [-3.53, 2.91, 18.47], [1.77, 5.54, 18.47], [-1.77, 4.41, 18.95], [-0.0, 2.63, 20.84], [-1.77, 4.1, 21.3], [-0.0, 6.74, 21.26], [-0.01, 5.59, 21.67], [-1.76, 3.91, 23.79], [0.0, 5.42, 24.01], [-1.76, 2.72, 24.12], [-1.76, 1.54, 24.43], [0.17, 7.14, 43.49], [-1.22, 6.99, 43.49], [-1.24, 6.97, 40.22], [0.15, 7.12, 40.22], [0.16, 7.13, 36.96], [-1.23, 6.98, 36.96], [-1.23, 6.98, 33.78], [0.16, 7.13, 33.78], [0.17, 7.14, 30.6], [-1.22, 6.99, 30.59], [-1.23, 6.98, 27.32], [0.16, 7.13, 27.38], [-3.68, 4.26, 43.49], [-5.07, 4.11, 43.49], [-5.1, 4.09, 40.22], [-3.71, 4.24, 40.22], [-3.7, 4.26, 36.96], [-5.09, 4.1, 36.96], [-5.09, 4.1, 33.78], [-3.7, 4.26, 33.78], [-3.69, 4.26, 30.58], [-5.08, 4.11, 30.55], [-5.08, 4.1, 27.23], [-3.69, 4.25, 27.25], [-1.76, 5.7, 43.49], [-3.15, 5.55, 43.49], [-3.17, 5.53, 40.22], [-1.78, 5.68, 40.22], [-1.77, 5.69, 36.96], [-3.16, 5.54, 36.96], [-3.16, 5.54, 33.78], [-1.77, 5.69, 33.78], [-1.76, 5.7, 30.57], [-3.15, 5.55, 30.56], [-3.15, 5.54, 27.28], [-1.76, 5.69, 27.34], [-5.93, 5.22, 43.49], [3.28, 5.07, 43.49], [3.25, 5.05, 40.22], [-5.95, 5.2, 40.22], [-5.95, 5.22, 36.96], [3.26, 5.06, 36.96], [3.26, 5.06, 33.78], [-5.94, 5.22, 33.78], [-5.93, 5.22, 30.51], [3.28, 5.07, 30.51], [3.27, 5.06, 27.21], [-5.94, 5.21, 27.19], [-4.0, 6.66, 43.49], [-5.4, 6.51, 43.49], [-5.42, 6.49, 40.22], [-4.03, 6.64, 40.22], [-4.02, 6.65, 36.96], [-5.41, 6.5, 36.96], [-5.41, 6.5, 33.78], [-4.02, 6.65, 33.78], [-4.01, 6.66, 30.5], [-5.4, 6.51, 30.48], [-5.4, 6.5, 27.18], [-4.01, 6.65, 27.22], [-2.08, 8.1, 43.49], [-3.47, 7.94, 43.49], [-3.49, 7.93, 40.22], [-2.1, 8.08, 40.22], [-2.09, 8.09, 36.96], [-3.48, 7.94, 36.96], [-3.48, 7.94, 33.78], [-2.09, 8.09, 33.78], [-2.08, 8.1, 30.54], [-3.47, 7.95, 30.48], [-3.47, 7.93, 27.18], [-2.09, 8.09, 27.29], [-1.11, 0.91, 43.49], [1.03, 6.03, 43.49], [1.0, 6.01, 40.22], [-1.14, 0.89, 40.22], [-1.13, 0.9, 36.96], [1.01, 6.02, 36.96], [1.01, 6.02, 33.78], [-1.13, 0.9, 33.78], [-1.11, 0.91, 30.54], [1.03, 6.03, 30.58], [1.02, 6.02, 27.27], [-1.12, 0.89, 27.37], [0.81, 2.34, 43.49], [-0.58, 2.19, 43.49], [-0.6, 2.17, 40.22], [0.79, 2.33, 40.22], [0.8, 2.34, 36.96], [-0.59, 2.19, 36.96], [-0.59, 2.19, 33.78], [0.8, 2.34, 33.78], [0.81, 2.35, 30.49], [-0.58, 2.19, 30.55], [-0.59, 2.18, 27.31], [0.8, 2.34, 27.21], [-4.33, 9.06, 43.49], [1.35, 3.63, 43.49], [1.33, 3.61, 40.22], [-4.35, 9.04, 40.22], [-4.34, 9.05, 36.96], [1.34, 3.62, 36.96], [1.34, 3.62, 33.78], [-4.34, 9.05, 33.78], [-4.33, 9.06, 30.48], [1.35, 3.63, 30.47], [1.34, 3.62, 27.09], [-4.33, 9.05, 27.07], [-1.43, 3.3, 43.49], [-2.83, 3.15, 43.49], [-2.85, 3.13, 40.22], [-1.46, 3.28, 40.22], [-1.45, 3.3, 36.96], [-2.84, 3.15, 36.96], [-2.84, 3.15, 33.78], [-1.45, 3.3, 33.78], [-1.44, 3.3, 30.58], [-2.83, 3.15, 30.62], [-2.83, 3.14, 27.33], [-1.44, 3.29, 27.34], [0.49, 4.74, 43.49], [-0.9, 4.59, 43.49], [-0.92, 4.57, 40.22], [0.47, 4.72, 40.22], [0.48, 4.74, 36.96], [-0.91, 4.58, 36.96], [-0.91, 4.58, 33.78], [0.48, 4.74, 33.78], [0.49, 4.74, 30.53], [-0.9, 4.59, 30.57], [-0.91, 4.58, 27.25], [0.48, 4.74, 27.07]], "relaxed_positions_A": [[-1.76, 7.15, 6.91], [-3.53, 8.54, 7.3], [-1.76, 5.98, 7.22], [-5.3, 4.78, 7.56], [-3.53, 3.13, 9.66], [-5.3, 4.62, 9.99], [-3.53, 7.25, 10.06], [-3.53, 6.09, 10.47], [-5.3, 4.31, 12.35], [-3.53, 5.81, 12.83], [-1.77, 8.45, 12.83], [-1.77, 7.31, 13.31], [0.0, 5.49, 15.18], [-1.77, 6.99, 15.65], [-3.53, 9.63, 15.65], [-3.53, 8.5, 16.13], [-1.77, 6.68, 18.0], [-3.53, 8.18, 18.47], [-1.77, 5.54, 18.47], [-5.3, 4.41, 18.95], [0.01, 7.88, 20.83], [-5.29, 4.09, 21.3], [-3.52, 6.72, 21.25], [-3.52, 5.57, 21.67], [-1.76, 9.15, 23.73], [-3.51, 5.38, 24.01], [-1.75, 7.96, 24.07], [-1.75, 6.78, 24.39], [-5.3, 7.15, 6.91], [0.0, 3.27, 7.3], [-5.3, 5.98, 7.22], [1.77, 4.78, 7.56], [-3.53, 8.4, 9.66], [1.77, 4.62, 9.99], [-0.0, 1.98, 10.06], [0.0, 0.82, 10.47], [1.77, 4.31, 12.35], [0.0, 0.54, 12.83], [1.77, 3.17, 12.83], [-5.3, 7.31, 13.31], [-3.53, 5.49, 15.18], [-5.3, 6.99, 15.65], [0.0, 4.36, 15.65], [0.0, 3.22, 16.13], [-5.3, 6.68, 18.0], [0.0, 2.91, 18.47], [-5.3, 5.54, 18.47], [1.77, 4.41, 18.95], [-3.53, 7.88, 20.83], [1.77, 4.1, 21.29], [0.01, 1.46, 21.24], [0.01, 0.31, 21.66], [1.78, 3.88, 23.68], [0.02, 0.11, 24.0], [1.79, 2.69, 24.01], [-5.28, 6.79, 24.33], [-1.76, 1.88, 6.91], [-3.53, 3.27, 7.3], [1.77, 5.98, 7.22], [-1.76, 4.78, 7.56], [-0.0, 3.13, 9.66], [-1.77, 4.62, 9.99], [-0.0, 7.25, 10.06], [0.0, 6.09, 10.47], [-1.77, 4.31, 12.35], [0.0, 5.81, 12.83], [-1.77, 3.17, 12.83], [-1.77, 2.04, 13.31], [0.0, 0.22, 15.18], [-1.77, 1.72, 15.65], [-3.53, 4.36, 15.65], [-3.53, 3.22, 16.13], [-1.77, 1.4, 18.0], [-3.53, 2.91, 18.47], [1.77, 5.54, 18.47], [-1.77, 4.41, 18.95], [0.0, 2.61, 20.83], [-1.76, 4.09, 21.3], [0.0, 6.73, 21.26], [0.0, 5.58, 21.69], [-1.75, 3.88, 23.74], [0.02, 5.37, 24.05], [-1.75, 2.69, 24.07], [-1.74, 1.51, 24.4], [0.18, 7.12, 43.53], [-1.21, 6.97, 43.52], [-1.23, 6.95, 40.25], [0.16, 7.1, 40.25], [0.17, 7.12, 36.99], [-1.22, 6.96, 36.99], [-1.22, 6.96, 33.81], [0.17, 7.12, 33.81], [0.17, 7.14, 30.61], [-1.22, 6.99, 30.6], [-1.25, 7.0, 27.35], [0.15, 7.15, 27.38], [-3.67, 4.24, 43.53], [-5.06, 4.09, 43.52], [-5.09, 4.07, 40.25], [-3.7, 4.23, 40.25], [-3.69, 4.24, 36.99], [-5.08, 4.09, 36.99], [-5.08, 4.09, 33.81], [-3.69, 4.24, 33.81], [-3.69, 4.27, 30.58], [-5.08, 4.12, 30.56], [-5.1, 4.12, 27.23], [-3.71, 4.27, 27.23], [-1.75, 5.68, 43.53], [-3.14, 5.53, 43.52], [-3.16, 5.51, 40.25], [-1.77, 5.66, 40.25], [-1.76, 5.68, 36.99], [-3.15, 5.53, 36.99], [-3.15, 5.52, 33.81], [-1.76, 5.68, 33.81], [-1.76, 5.71, 30.57], [-3.15, 5.56, 30.55], [-3.17, 5.56, 27.31], [-1.78, 5.71, 27.37], [-5.92, 5.2, 43.53], [3.29, 5.05, 43.52], [3.26, 5.03, 40.25], [-5.94, 5.18, 40.25], [-5.94, 5.2, 36.99], [3.27, 5.05, 36.99], [3.27, 5.05, 33.81], [-5.93, 5.2, 33.81], [-5.93, 5.23, 30.51], [3.27, 5.08, 30.5], [3.25, 5.07, 27.21], [-5.96, 5.23, 27.18], [-3.99, 6.64, 43.53], [-5.39, 6.49, 43.52], [-5.41, 6.47, 40.25], [-4.02, 6.62, 40.25], [-4.01, 6.64, 36.99], [-5.4, 6.48, 36.99], [-5.4, 6.48, 33.81], [-4.01, 6.64, 33.81], [-4.01, 6.67, 30.5], [-5.4, 6.51, 30.48], [-5.42, 6.52, 27.21], [-4.03, 6.67, 27.28], [-2.07, 8.08, 43.53], [-3.46, 7.93, 43.52], [-3.48, 7.91, 40.25], [-2.09, 8.06, 40.25], [-2.08, 8.07, 36.99], [-3.47, 7.92, 36.99], [-3.47, 7.92, 33.81], [-2.08, 8.07, 33.81], [-2.08, 8.1, 30.55], [-3.47, 7.95, 30.49], [-3.49, 7.95, 27.21], [-2.11, 8.11, 27.32], [-1.1, 0.89, 43.53], [1.04, 6.01, 43.52], [1.01, 5.99, 40.25], [-1.13, 0.87, 40.25], [-1.12, 0.88, 36.99], [1.02, 6.0, 36.99], [1.02, 6.0, 33.81], [-1.12, 0.88, 33.81], [-1.12, 0.91, 30.54], [1.03, 6.03, 30.58], [1.0, 6.04, 27.26], [-1.14, 0.9, 27.38], [0.82, 2.33, 43.53], [-0.57, 2.17, 43.52], [-0.59, 2.16, 40.25], [0.8, 2.31, 40.25], [0.81, 2.32, 36.99], [-0.58, 2.17, 36.99], [-0.58, 2.17, 33.81], [0.81, 2.32, 33.81], [0.81, 2.35, 30.48], [-0.58, 2.2, 30.54], [-0.6, 2.2, 27.32], [0.78, 2.36, 27.22], [-4.32, 9.04, 43.53], [1.36, 3.61, 43.52], [1.34, 3.59, 40.25], [-4.34, 9.02, 40.25], [-4.33, 9.03, 36.99], [1.35, 3.61, 36.99], [1.35, 3.61, 33.81], [-4.33, 9.03, 33.81], [-4.33, 9.06, 30.47], [1.35, 3.64, 30.44], [1.32, 3.64, 27.07], [-4.35, 9.06, 27.05], [-1.42, 3.29, 43.53], [-2.82, 3.13, 43.52], [-2.84, 3.12, 40.25], [-1.45, 3.27, 40.25], [-1.44, 3.28, 36.99], [-2.83, 3.13, 36.99], [-2.83, 3.13, 33.81], [-1.44, 3.28, 33.81], [-1.44, 3.31, 30.57], [-2.83, 3.16, 30.62], [-2.85, 3.16, 27.33], [-1.46, 3.31, 27.33], [0.5, 4.72, 43.53], [-0.89, 4.57, 43.52], [-0.91, 4.55, 40.25], [0.48, 4.7, 40.25], [0.49, 4.72, 36.99], [-0.9, 4.57, 36.99], [-0.9, 4.57, 33.81], [0.49, 4.72, 33.81], [0.49, 4.75, 30.53], [-0.9, 4.6, 30.56], [-0.93, 4.6, 27.24], [0.46, 4.76, 27.01]], "largest_force_eV_per_A": 0.052}, "notes_on_the_results": {"warnings": ["In the slab of BN, the elements' potentials have shifted from the bulk's by amounts that differ by 0.31 eV, and their mean places its edges."]}, "run_times": ["structure search with the learned potential PET-MAD and D3 (216 atoms): 1,018 s on 16 vCPUs (AMD EPYC).", "r²SCAN+rVV10 potentials and edges of a bulk crystal in our DFT code, 2 runs (4 atoms): 3 to 4 s each on 16 vCPUs (AMD EPYC).", "HSE06 band edges of a bulk crystal in our DFT code, 2 runs (4 atoms): 4 to 6 s each on 16 vCPUs (AMD EPYC).", "r²SCAN+rVV10 relaxation of a slab in our DFT code, 3 runs (84 to 216 atoms): 90 to 998 s each on 16 vCPUs (AMD EPYC, Intel Xeon).", "r²SCAN+rVV10 single point of a slab in our DFT code, 3 runs (84 to 216 atoms): 58 to 563 s each on 16 vCPUs (AMD EPYC, Intel Xeon)."]}